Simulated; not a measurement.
{"formula": "La2(SeO4)3", "space_group": "R-3c", "property": "elastic stiffness", "method": {"name": "r²SCAN, from the stresses under small strains with the atoms relaxed, at 0 K", "program": "dft", "known_error": "In our tests of r²SCAN on semiconductors and insulators without moments, the bulk modulus was typically 6% from the measured one (167 crystals), and the shear modulus 4%, mostly too high (57)."}, "notes": ["The remaining notes are on the crystal's structure and ground state.", "The gap in r²SCAN is typically 20 to 30% too narrow, by our tests."], "caution": "Some of these results are doubtful; see the notes after them.", "structure": {"cell": {"a": 10.018, "c": 25.854}, "sites": [["La", "12c", 0, 0, 0.1426], ["Se", "18e", 0.2806, 0, 0.25], ["O", "36f", 0.0338, 0.2161, 0.9065], ["O", "36f", 0.0323, 0.2033, 0.1992]], "relaxed_in": "r²SCAN", "starting_structure": "a guess, made by putting other elements into another crystal's structure, and relaxing or resizing it with learned potentials"}, "values": {"bulk_modulus_GPa": null, "shear_modulus_GPa": null, "young_modulus_GPa": null, "poisson_ratio": null, "elastically_stable": null, "elastic_constants_GPa": null, "density_g_per_cm3": 3.13}, "ground_state": {"method": "r²SCAN", "program": "dft", "energy_above_hull_meV_per_atom": 31, "magnetic_order": "none"}, "notes_on_the_results": {"notes": ["A strain of about 1% moves atoms by up to 0.19 Å, too far for the stresses to be taken as linear in it, so there are no reliable elastic constants. The crystal is very soft along that motion, or unstable. Atoms of the site O2, counting that element's sites in the structure's order, move furthest, one of them roughly along [1−11], under the strain ε₁ = −0.2%, ε₂ = −0.8%, ε₆ = −0.9% (x along a and y in the plane of a and b).", "A linear fit to the stresses all the same gives, in GPa, C₁₁ = 59.7, C₁₂ = 38.0, C₁₃ = 28.9, C₃₃ = 24.4, C₄₄ = 14.7, C₁₄ = −3.6 (atoms relaxed under strains of about 1%, x along a and y in the plane of a and b). Hill's mean of those gives a bulk modulus of 30.2 GPa and a shear modulus of 9.4 GPa. These numbers may be far off, and don't count as results.", "The remaining notes are on the crystal's structure and ground state.", "The crystal lies 31 meV per atom above another structure of this formula, one built by analogy with a form of Pr₂S₃O₁₂, in space group C2/c."]}, "run_times": {"this_property": ["r²SCAN relaxation in a fixed cell for the elastic constants, 4 runs (34 atoms, 3×3×3 k-mesh): from 36 s (5 steps) to 57 s (8 steps) on 16 vCPUs (AMD EPYC), summing to 3.1 min."]}}